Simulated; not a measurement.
{"formula": "Fr2Se2", "space_group": "Immm", "property": "band gap", "method": {"name": "HSE06, without phonons or spin–orbit coupling, but for the values that name the coupling", "program": "dft", "known_error": "In our tests on 150 semiconductors to which it gave 1 to 4 eV, HSE06 missed the measured gap by 0.3 eV on average, and was up to about 1 eV too narrow in ionic ones."}, "notes": ["HSE06's band edges were sought on its k-mesh, at points where the ground state's bands lie at or near their edges, and where its own levels pointed to a narrower gap. So a place that symmetry doesn't fix is usually taken from those bands, and is only rough.", "The change that spin–orbit coupling makes to the gap is from HSE06 made self-consistent with it.", "Coordinates of k are in the reciprocal axes of the conventional cell.", "The remaining notes are on the crystal's structure and ground state.", "Nearly all the compounds of Fr from which the hull is built are copies of like elements' compounds, so a missing competing phase is likelier than usual."], "values": {"band_gap_eV": 2.0, "gap_type": "indirect", "valence_top_at": "Γ", "conduction_bottom_at": "near k = (0, 0.4, 0)", "least_direct_gap_eV": 2.28, "least_direct_gap_at": "near k = (0, 0.33, 0)", "band_gap_with_spin_orbit_eV": 1.97, "least_direct_gap_with_spin_orbit_eV": 2.23}, "structure": {"cell": {"a": 5.34, "b": 7.809, "c": 9.468}, "sites": [["Fr", "4i", 0, 0, 0.2647], ["Se", "4g", 0, 0.3467, 0]], "relaxed_in": "r²SCAN+rVV10", "starting_structure": "a guess, made by putting other elements into another crystal's structure, with its cell estimated from like compounds, by learned potentials and a fit to DFT's volumes"}, "ground_state": {"method": "r²SCAN+rVV10", "program": "dft", "energy_above_hull_meV_per_atom": 37, "band_gap_eV": 1.32, "band_gap_with_spin_orbit_eV": 1.31, "magnetic_order": "none"}, "notes_on_the_results": {"notes": ["The remaining notes are on the crystal's structure and ground state.", "The crystal lies 37 meV per atom above another structure of this formula, one built by analogy with a form of CsTe, in space group Pbam."]}, "run_times": {"this_property": ["HSE06 single point with band energies, 2 runs (4 atoms): 8 s (3×3×3 k-mesh, bands at 2 k-points) and 20 s (75 k-points, bands at 4 k-points) on 16 vCPUs (AMD EPYC).", "HSE06+SOC single point with band energies (4 atoms, 3×3×3 k-mesh, bands at 2 k-points): 3.6 min on 32 vCPUs (AMD EPYC).", "Together these used 2.0 vCPU-hours."]}}